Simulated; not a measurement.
{"what": "One Ar atom of 15 eV hits bare Si(100), with buckled dimers (p(2×2)), along the normal, as an ion from a plasma would", "aimed_at": "point 1 of an evenly scattered sequence", "series": "Other records change one of the energy, the projectile, the angle, the aim and the surface.", "method": "Born–Oppenheimer dynamics on r²SCAN forces from plane-wave PAW DFT in VASP, at a cutoff of 400 eV, with the PAW files Si_GW, H_GW and Ar_GW, the Γ point, Gaussian smearing of 0.08 eV and no dipole correction. Our script moved the atoms by velocity Verlet, with a varying time step. The slab was relaxed in r²SCAN, to forces of 0.04 eV/Å, and starts at rest, with no thermal or zero-point motion. The Ar arrives as a neutral atom with 15 eV far from the surface, and stands for an ion that has been neutralised on its way in. The atoms at the slab's back are on weak springs, with friction and a mass of at least 16 daltons, so that they take up the shock as a deep solid would. Atoms over 6.1 Å to the side of the first contact have a weaker friction, which takes up what would have spread sideways, unless the projectile has touched them or they're off their sites. Spin-polarised states are tried as atoms come loose. They're also tried every 70 steps while a bond is broken. If a trial's state is lower, and the atom or group that gains the moment is loose, that gets the difference back as motion, having been pulled back by too high a state. Otherwise the difference is lost. Whatever comes clear of the slab is taken out of the cell, and its energy is corrected for the rest of its way by calculating it and the slab apart. The run ends 60 fs after the last atom had 1 eV or was on its way out, or at a limit of time or steps. It goes on for up to 510 fs after the hardest collision while a halogen, or a projectile heavier than He, is driven in and most of the energy is potential, since it may then rebound. If a bond has changed, an atom other than H is over 2 Å from its place, or the slab has gained or lost an atom, it's then relaxed with its back held, which is a sudden quench.", "surface": "The slab was cut from the bulk crystal, with 7 atomic layers and an H-capped back. The lowest 2 layers and their H are held. The p(2×2) buckling stands in for the real face's closely related c(4×2). For this impact it was repeated sideways, to 2 times the area and thickened by 2.7 Å of its crystal. The cell is Si₁₄₄H₃₂, over 236 Å², and 11.9 Å thick. Here only 64 atoms count as its back, and the rest are free.", "known_errors": "This is one trajectory, and no yield or mean. The first collision changes smoothly with the aim and the energy, but what leaves and what damage stays can change wholly with a shift of a few tenths of an Å, as a real surface's vibrations would bring. The surface is undamaged, where one under a plasma is soon disordered. The electrons stay in their ground state, so an ion's neutralisation energy and any heating of the electrons are left out. Along the part of its path that lies no more than 1 Å outside the slab, Lindhard and Scharff's formula puts the projectile's loss to them at 0.8 eV (5% of its energy), which is only a rough guide for so slow an atom. The usual cells' sizes and frictions were tested with the learned potential NEP89 and a ZBL repulsion, on 780 impacts of Ar at 25 to 75 eV on 13 surfaces, against cells of about 800 to 1,500 atoms, which for the amorphous ones were wider but no deeper. The projectile's fate was the same in 97%, and the energy that it kept differed by a mean 0.4% of the impact's. Where either cell lost an atom off its top, both lost as many in about 70%. The counts of broken bonds differed by 28% of their mean. This sort of impact hasn't been checked against measurements.", "depths": "Depths count down from the host's top, which is the highest atom of its own elements in the slab at rest, outside any loose molecule, and are negative above that. Bonds are judged by distance.", "first_atoms_near_the_line_of_flight_in_r²SCAN": [{"atom": "Si", "depth_Å": 0.0, "off_the_line_by_Å": 1.79, "bonded_to": "3 Si", "its_shortest_bond_Å": 2.32}, {"atom": "Si", "depth_Å": 1.43, "off_the_line_by_Å": 0.84, "bonded_to": "4 Si", "its_shortest_bond_Å": 2.33}, {"atom": "Si", "depth_Å": 2.67, "off_the_line_by_Å": 1.49, "bonded_to": "4 Si", "its_shortest_bond_Å": 2.38}, {"atom": "Si", "depth_Å": 4.08, "off_the_line_by_Å": 1.92, "bonded_to": "4 Si", "its_shortest_bond_Å": 2.37}], "outcome_in_r²SCAN": "The Ar is reflected, and keeps 3.05 eV (20.3% of its energy). Nothing else leaves within 297 fs. Once relaxed, the slab's remaining atoms are within 1 Å of their places, and no bond between them is broken or new.", "the_trajectory_in_r²SCAN": {"fs": 297, "steps": 113, "the_projectile's_greatest_depth_Å": 0.73, "its_closest_approaches_Å": {"Si": 1.97}, "what_came_clear": [{"what": "Ar", "through": "the top", "clear_after_fs": 171, "kinetic_energy_far_away_eV": 3.05, "degrees_from_the_normal": 20, "turned_by_degrees": 160, "cost_of_the_rest_of_its_way_when_taken_out_eV": 0.02}], "greatest_kinetic_energy_of_one_of_the_slab's_atoms_eV": {"Si": {"in_the_trajectory": 1.63, "from_a_head-on_collision_of_two_free_atoms": 14.54}}, "where_the_energy_is_at_the_end_eV": {"the_motion_of_all_that_left": 3.05, "the_motion_of_all_that_stayed": 4.97, "potential_energy": 5.13, "taken_up_by_friction": 2.07, "lost_by_the_total's_error": -0.21}, "some_steps": {"columns": ["fs", "the projectile's depth, Å", "its kinetic energy, eV", "its nearest atom, Å", "the slab's kinetic energy, eV", "the potential energy, eV"], "rows": [[1.3, -3.34, 15.0, "Si 3.79", 0.0, 0.0], [8.9, -2.69, 14.9, "Si 3.23", 0.0, 0.11], [16.6, -2.04, 14.46, "Si 2.73", 0.01, 0.56], [24.5, -1.39, 13.19, "Si 2.34", 0.12, 1.74], [33.0, -0.75, 10.71, "Si 2.18", 0.6, 3.76], [42.6, -0.14, 7.76, "Si 2.00", 1.78, 5.53], [44.7, -0.03, 7.3, "Si 1.97", 2.08, 5.7], [53.8, 0.36, 6.03, "Si 2.09", 3.15, 5.91], [84.1, 0.67, 1.95, "Si 2.07", 5.19, 7.99], [108.1, 0.13, 1.88, "Si 2.58", 4.33, 8.88], [126.1, -0.46, 2.7, "Si 2.95", 4.0, 8.34], [162.1, -1.76, 3.07, "Si 3.93", 3.69, 8.0], [204.1, null, null, null, 4.54, 6.63], [288.1, null, null, null, 5.15, 5.08]]}}, "the_hardest_collision": {"about": "The step with the greatest force on the projectile, before anything had left. Its potential energy counts from the slab at rest and the projectile far away, and is a single point in each method on r²SCAN's structures. ", "fs": 44.7, "depth_Å": -0.03, "nearest_atom": "Si", "distance_Å": 1.97, "r²SCAN_force_eV_per_Å": 10.2, "the_projectile's_kinetic_energy_eV": 7.3, "potential_energy_eV": {"r²SCAN": 5.7, "r²SCAN+rVV10": 5.55, "PBEsol": 5.14, "RPBE": 6.13}, "the_methods'_spread": "0.99 eV, which is 7% of the impact's energy"}, "afterwards": {"about": "The slab was relaxed in r²SCAN to forces of 0.04 eV/Å, which can leave a few tenths of an eV of strain. The lasting energy is that of this slab, and of each atom or group that was taken out, relaxed and at rest, over the untouched slab's and the free projectile's. The other methods' are single points on r²SCAN's structures. One k-point couples the damage to its periodic images, so each method's value includes +0.23 eV, by which a shifted 2×2 mesh changes r²SCAN's on the same structures.", "lasting_energy_eV (negative is downhill)": {"r²SCAN": 0.24, "r²SCAN+rVV10": 0.22, "PBEsol": 0.1, "RPBE": 0.39}, "methods_on_its_sign": "too near zero to tell"}, "starting_structure": {"about": "36 atoms at and beneath the first contact, relaxed in r²SCAN. All places are in Cartesian Å, with x and y from the aim, and z from the host's top. The line of flight crosses x = y = 0 at z = 1.99.", "cell": [[10.872, 10.872, 0.0], [-10.872, 10.872, 0.0], [0.0, 0.0, 25.9]], "r²SCAN_gap_on_these_k-points_eV": 0.43, "atoms": ["Si -1.78 -0.08 0.00", "Si 3.65 5.36 0.00", "Si -0.88 4.45 -0.01", "Si 4.55 -0.98 -0.01", "Si -6.32 -0.98 -0.01", "Si -0.88 -6.42 -0.01", "Si -4.76 -2.54 -0.70", "Si 0.69 2.89 -0.71", "Si 2.09 -3.95 -0.71", "Si -3.34 1.48 -0.71", "Si -0.12 0.83 -1.43", "Si -2.70 -1.73 -1.43", "Si 2.74 3.70 -1.44", "Si 2.91 -1.90 -1.45", "Si -2.53 3.54 -1.45", "Si 0.04 -4.76 -1.45", "Si -5.40 0.67 -1.45", "Si 5.47 0.67 -1.45", "Si 0.04 6.11 -1.45", "Si -1.33 -3.25 -2.67", "Si 1.39 -0.53 -2.67", "Si 4.11 2.19 -2.68", "Si -1.32 2.18 -2.98", "Si -4.04 -0.53 -2.98", "Si 1.39 4.90 -2.98", "Si 4.11 -3.25 -2.98", "Si 0.05 -1.92 -4.08", "Si 2.73 0.85 -4.08", "Si -2.71 -4.59 -4.08", "Si -2.66 0.81 -4.31", "Si 0.01 3.57 -4.31", "Si -1.27 -0.59 -5.55", "Si 1.41 2.17 -5.55", "Si 1.37 -3.23 -5.55", "Si 4.05 -0.48 -5.55", "Si 0.05 0.81 -6.90"]}, "run_times": ["r²SCAN relaxation in VASP (176 atoms): 1,310 s on 32 vCPUs (Intel Xeon).", "single points of a free atom or molecule in VASP, in several spin states (r²SCAN) (1 atoms): 32 s on 16 vCPUs (AMD EPYC).", "a leg of a r²SCAN trajectory in VASP, 2 runs (177 atoms): 729 to 7,252 s each on 32 vCPUs (AMD EPYC).", "single points in VASP (r²SCAN, r²SCAN+rVV10, PBEsol, RPBE), 3 runs (176 to 177 atoms): 286 to 455 s each on 32 vCPUs (AMD EPYC).", "single points of a free atom or molecule in VASP, in several spin states (r²SCAN, r²SCAN+rVV10, PBEsol, RPBE) (1 atoms): 54 s on 16 vCPUs (AMD EPYC).", "r²SCAN relaxation in VASP, after an impact (176 atoms): 1,327 s on 32 vCPUs (AMD EPYC).", "single point in VASP (r²SCAN), 2 runs (176 atoms): 335 to 540 s each on 32 vCPUs (AMD EPYC, Intel Xeon).", "r²SCAN single point in VASP, with Bader's charges by critic2 (176 atoms): 283 s on 32 vCPUs (AMD EPYC)."]}